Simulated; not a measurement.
{"material": "Pm-3m Cu₃Au(100) on I4/mmm Ba₂SnO₄(001)", "family": "metals on semiconductors and insulators", "design": {"substrate": "Ba2SnO4", "film": "Cu3Au", "fit": 1}, "method": "One abrupt interface between two stoichiometric slabs in vacuum, at 0 K, with the film strained to the substrate. Indices are on the axes of each space group's standard setting. Each crystal was relaxed beforehand in r²SCAN+rVV10 in VASP. The learned potential PET-MAD ranked its faces and endings, and with D3 chose the arrangement, and but for magnetic metals and some other magnets set the film's thinning and inner displacements and each slab's far face, which DFT holds as they are. r²SCAN+rVV10 in our DFT code (PAW, 480 eV, dipole correction) relaxed up to 6 Å on each side of the interface, and the same atoms of each slab alone, for up to three pairs of endings. The values are those of the pair with the highest work of separation less the cost of its two cuts, which is the potential's less what the bare slabs gain in DFT. Band edges are those of the unstrained bulk crystals in HSE06, plus any spin–orbit shift from r²SCAN in VASP, lined up by the atoms' potentials in each slab's middle, and followed to the interface along any field there.", "check_against_measurements": {"summary": "The barriers were compared with published measurements on 249 pairs, whatever face was measured and with a pair's two barriers related by its measured gap, and were 0.45 eV off for electrons and 0.53 for holes (root mean square), with the largest misses on wide gaps. Their differences between two substrates under one metal beat predicting none, though for electrons only narrowly without the gaps of over 5 eV, but those between two metals on one substrate didn't: they were 0.44 eV off against 0.38, though 70% of those measured at 0.2 eV or more had the right sign. The works were compared with those of 62 pairs, mostly from liquid drops on ceramics or glass and then raised by 28% (the median by which the solid metals' calculated surface energies exceed their liquids' measured surface tensions), and were 0.76 J/m² too high on average, most of all on nitrides, SiC and diamond, and their differences were worse than predicting none (1.04 against 0.54 J/m²). The dipole is unchecked. Where two metals' barriers were calculated to differ by 0.65 eV or more, the measured difference was typically a third of that, so a ranking of metals is the calculation's, and may not hold in real contacts. The 25 electron barriers that were calculated at 0.6 eV or less, with 1.5 eV or more for holes, were 0.5 eV too low on average. About a fifth of the library was added after this comparison: most of its magnets, ordered alloys and semimetals, every crystal of over 24 atoms, and those with Pr, Nd or a noble gas. Eleven electron barriers with those metals, seven of them Cr's, were then 0.77 eV off, or 0.43 without Cr on BN, which was 2.2 eV too low. Three more were stopped unfinished.", "properties": {"electron barrier": {"bar": "missed, with an error in a change of substrate of 0.63 eV, against a bar of 0.40 and 1.31 for predicting no change", "least_change_taken_as_resolved": "0.65 eV"}, "hole barrier": {"bar": "missed, with an error in a change of substrate of 0.80 eV, against a bar of 0.40 and 1.71 for predicting no change", "least_change_taken_as_resolved": "0.8 eV"}}, "failed": {"a barrier's change between two metals on one substrate": "an error of 0.44 eV, against a bar of 0.40 and 0.38 for predicting no change", "work of separation": "an error in a change of 1.04 J/m², against a bar of 0.45 and 0.54 for predicting no change"}}, "known_limit": "Against measurements of liquid metals on crystals with a gap, this method's works of separation did worse than predicting no change. They are those of ideal, clean faces, and can be many times the measured ones, above all on diamond, SiC and nitrides. Our DFT code often warns that a k-mesh, which is shifted off Γ, lacks the crystal's symmetry. For 107 bulk crystals with that warning, the HSE06 gaps were within 0.1 eV of VASP's. Its effect on the slabs is untested.", "warnings": ["Nothing tests how far the two crystals would react in time, or whether this interface could be grown. Other faces, endings or oxygen contents can give very different values."], "caution": "Some of these results are doubtful; see the notes after them.", "substrate": {"formula": "Ba2SnO4", "space_group": "I4/mmm", "lattice_lengths_A": [4.144, 4.144, 13.277], "face": "(001)", "cells_in_the_ending": 1, "outer_planes_before_relaxing": "BaO, SnO₂ at 2.1 Å", "on_the_relaxed_bare_face": "each element's outermost atom lies at a depth of 0.0 Å for O, 0.1 Å for Ba and 2.0 Å for Sn", "hse06_gap_eV": 4.42, "r2scan_rvv10_gap_without_spin_orbit_coupling_eV": 3.47, "spin_orbit_coupling_included": true, "bare_ionisation_energy_eV": 4.86, "bare_electron_affinity_eV": 0.44}, "film": {"formula": "Cu3Au", "space_group": "Pm-3m", "lattice_lengths_A": [3.726, 3.726, 3.726], "face": "(100)", "cells_in_the_ending": 1, "outer_planes_before_relaxing": "Cu₂, CuAu at 1.9 Å", "on_the_relaxed_bare_face": "each element's outermost atom lies at a depth of 0.0 Å for Cu and 1.8 Å for Au", "note": "The lattice lengths are the unstrained crystal's, and the bare levels the strained film's.", "bare_work_function_eV": 4.57}, "fit": "5 cells of Cu₃Au(100) on 4 of Ba₂SnO₄(001), with [02-1] along [010], in 68.7 Å² and 164 atoms; the film is strained by −0.5% and −0.5% in the plane and +0.7% along its normal", "values": {"electron_barrier_eV": 0.92, "hole_barrier_eV": 3.5, "work_of_separation_J_per_m2": 0.83, "shortest_distance_across_A": 1.87, "interface_dipole_eV": 3.22}, "standard_errors": {}, "definitions": {"electron_barrier_eV": "The substrate's conduction edge less the Fermi level.", "hole_barrier_eV": "The Fermi level less the substrate's valence edge.", "work_of_separation_J_per_m2": "The energy to part the interface into two relaxed slabs, with the film still strained.", "shortest_distance_across_A": "The shortest distance between an atom of the substrate and one of the film.", "interface_dipole_eV": "How far joining raises the film's levels against the substrate's, from where a common vacuum level puts them."}, "search": ["the learned potential PET-MAD, with D3's dispersion, relaxed 32 placings of 2 pairs of endings, and has a work of separation of 1.07 J/m² for this one", "Ba₂SnO₄ ends, before relaxing and in one cell of its face, in BaO, SnO₂ at 2.1 Å", "Cu₃Au ends, before relaxing and in one cell of its face, in Cu₂, CuAu at 1.9 Å"], "other_endings": ["in the same DFT with Cu₃Au ending in CuAu, Cu₂ at 1.9 Å, which ranks 0.09 J/m² behind: electron barrier 2.37 eV, hole barrier 2.05 eV, dipole +2.09 eV and work of separation 0.74 J/m², with a bare work function of 4.90 eV for Cu₃Au and Cu–O nearest across (its joined cell's furthest atom, of Cu, moved 0.97 Å)"], "bonding": "shortest distance across 1.87 Å (Cu–O, the film's atom first); contacts within 1.17 times their covalent radii and 0.7 Å of both atoms' shortest: Cu–O 5.8 per nm² at 1.87–2.10 Å, Cu–Ba 11.6 per nm² at 3.03–3.69 Å", "structure": {"cell_A": [[8.288, 0.0, 0.0], [0.0, 8.288, 0.0], [0.0, 0.0, 46.08]], "symbols": "O Ba Sn O O Ba O O Ba Sn O O Ba O O Ba Sn O O Ba O O Ba Sn O O Ba O O Ba Sn O O Ba O O Ba Sn O O Ba O O Ba Sn O O Ba O O Ba Sn O O Ba O O Ba Sn O O Ba O O Ba Sn O O Ba O O Ba Sn O O Ba O O Ba Sn O O Ba O Cu Au Cu Cu Cu Au Cu Cu Cu Au Cu Cu Cu Au Cu Cu Cu Au Cu Cu Cu Au Cu Cu Cu Au Cu Cu Cu Au Cu Cu Cu Au Cu Cu Cu Au Cu Cu Cu Au Cu Cu Cu Au Cu Cu Cu Au Cu Cu Cu Au Cu Cu Cu Au Cu Cu Cu Au Cu Cu Cu Au Cu Cu Cu Au Cu Cu Cu Au Cu Cu Cu Au Cu Cu", "substrate_atoms": 84, "positions_from_the_learned_potential_A": [[8.28, 0.0, 6.54], [2.07, 2.07, 6.63], [8.28, 0.0, 8.58], [2.07, 0.0, 8.58], [8.29, 2.07, 8.58], [2.07, 2.07, 10.52], [8.29, 0.0, 10.64], [2.07, 2.07, 13.14], [0.0, 0.0, 13.27], [2.07, 2.07, 15.21], [0.0, 2.07, 15.21], [2.07, 0.0, 15.21], [4.14, 4.14, 17.16], [2.07, 2.07, 17.28], [8.27, 0.05, 19.81], [2.07, 2.07, 19.89], [0.01, 8.28, 21.86], [2.07, 8.28, 21.88], [0.01, 2.07, 21.97], [2.09, 2.09, 23.81], [4.19, 4.04, 23.99], [8.28, 4.15, 6.54], [2.07, 6.22, 6.63], [8.28, 4.14, 8.58], [2.07, 4.14, 8.58], [8.29, 6.22, 8.58], [2.07, 6.22, 10.52], [8.29, 4.15, 10.64], [2.07, 6.22, 13.14], [0.0, 4.14, 13.27], [2.07, 6.22, 15.21], [0.0, 6.22, 15.21], [2.07, 4.14, 15.21], [4.14, 8.29, 17.16], [2.07, 6.22, 17.28], [0.02, 4.09, 19.79], [2.09, 6.21, 19.88], [8.28, 4.15, 21.83], [2.08, 4.13, 21.92], [0.0, 6.22, 21.8], [2.08, 6.18, 23.77], [4.09, 0.12, 23.94], [4.14, 0.0, 6.54], [6.22, 2.07, 6.63], [4.14, 0.0, 8.58], [6.21, 0.0, 8.58], [4.14, 2.07, 8.58], [6.21, 2.07, 10.52], [4.14, 0.0, 10.64], [6.22, 2.07, 13.14], [4.14, 0.0, 13.27], [6.22, 2.07, 15.21], [4.14, 2.07, 15.21], [6.22, 0.0, 15.21], [8.29, 4.14, 17.16], [6.22, 2.07, 17.28], [4.16, 8.24, 19.81], [6.22, 2.06, 19.88], [4.14, 0.0, 21.85], [6.22, 8.28, 21.93], [4.15, 2.07, 21.83], [6.21, 2.03, 23.77], [8.24, 4.3, 23.89], [4.14, 4.15, 6.54], [6.22, 6.22, 6.63], [4.14, 4.14, 8.58], [6.21, 4.14, 8.58], [4.14, 6.22, 8.58], [6.21, 6.22, 10.52], [4.14, 4.15, 10.64], [6.22, 6.22, 13.14], [4.14, 4.14, 13.27], [6.22, 6.22, 15.21], [4.14, 6.22, 15.21], [6.22, 4.14, 15.21], [8.29, 8.29, 17.16], [6.22, 6.22, 17.28], [4.13, 4.18, 19.81], [6.21, 6.22, 19.89], [4.16, 4.14, 21.87], [6.22, 4.14, 21.86], [4.16, 6.21, 21.96], [6.23, 6.24, 23.84], [0.03, 8.17, 23.98], [5.8, 4.41, 39.41], [6.62, 6.9, 39.54], [7.46, 5.24, 37.67], [4.97, 6.07, 37.67], [5.79, 4.41, 35.81], [6.62, 6.9, 35.8], [7.45, 5.24, 33.94], [4.96, 6.07, 33.94], [5.79, 4.41, 32.07], [6.62, 6.9, 32.07], [7.42, 5.24, 30.24], [5.02, 6.1, 30.2], [5.76, 4.39, 28.22], [6.75, 6.79, 28.25], [8.12, 4.2, 25.75], [4.83, 6.24, 26.64], [7.45, 1.09, 39.41], [8.28, 3.58, 39.54], [0.83, 1.93, 37.67], [6.62, 2.75, 37.67], [7.45, 1.1, 35.81], [8.28, 3.58, 35.8], [0.82, 1.93, 33.94], [6.62, 2.76, 33.94], [7.45, 1.1, 32.07], [8.28, 3.58, 32.07], [0.77, 1.92, 30.2], [6.58, 2.75, 30.15], [7.47, 1.08, 28.44], [8.24, 3.74, 28.34], [0.71, 2.04, 26.66], [6.58, 2.65, 26.7], [2.48, 2.75, 39.41], [3.31, 5.24, 39.54], [4.14, 3.58, 37.67], [1.65, 4.41, 37.67], [2.48, 2.75, 35.81], [3.31, 5.24, 35.8], [4.13, 3.58, 33.94], [1.65, 4.41, 33.94], [2.48, 2.76, 32.07], [3.31, 5.24, 32.07], [4.17, 3.54, 30.23], [1.63, 4.41, 30.26], [2.4, 2.73, 28.52], [3.37, 5.17, 28.46], [4.39, 3.93, 25.96], [2.0, 4.21, 26.64], [4.14, 7.72, 39.41], [4.97, 1.92, 39.54], [5.8, 0.27, 37.67], [3.31, 1.1, 37.67], [4.14, 7.73, 35.81], [4.96, 1.93, 35.8], [5.79, 0.27, 33.94], [3.31, 1.1, 33.94], [4.13, 7.73, 32.07], [4.96, 1.93, 32.07], [5.79, 0.28, 30.15], [3.29, 1.07, 30.2], [4.15, 7.75, 28.37], [4.77, 1.93, 28.18], [6.07, 0.25, 26.64], [3.84, 0.11, 25.86], [0.82, 6.07, 39.41], [1.65, 0.26, 39.54], [2.48, 6.9, 37.67], [8.28, 7.73, 37.67], [0.82, 6.07, 35.81], [1.65, 0.27, 35.8], [2.48, 6.9, 33.94], [8.28, 7.73, 33.94], [0.82, 6.07, 32.07], [1.65, 0.27, 32.07], [2.51, 6.93, 30.21], [0.0, 7.74, 30.2], [0.87, 6.09, 28.47], [1.66, 0.28, 28.21], [2.35, 6.69, 26.68], [0.17, 8.08, 25.95]], "relaxed_positions_A": [[8.28, 0.0, 6.54], [2.07, 2.07, 6.63], [8.28, 0.0, 8.58], [2.07, 0.0, 8.58], [8.29, 2.07, 8.58], [2.07, 2.07, 10.52], [8.29, 0.0, 10.64], [2.07, 2.07, 13.14], [0.0, 0.0, 13.27], [2.07, 2.07, 15.21], [0.0, 2.07, 15.21], [2.07, 0.0, 15.21], [4.14, 4.14, 17.16], [2.07, 2.07, 17.28], [8.26, 0.06, 19.79], [2.06, 2.07, 19.91], [-0.0, 8.27, 21.86], [2.06, 8.27, 21.83], [0.0, 2.06, 21.95], [2.09, 2.07, 23.84], [4.18, 4.02, 23.95], [8.28, 4.15, 6.54], [2.07, 6.22, 6.63], [8.28, 4.14, 8.58], [2.07, 4.14, 8.58], [8.29, 6.22, 8.58], [2.07, 6.22, 10.52], [8.29, 4.15, 10.64], [2.07, 6.22, 13.14], [0.0, 4.14, 13.27], [2.07, 6.22, 15.21], [0.0, 6.22, 15.21], [2.07, 4.14, 15.21], [4.14, 8.29, 17.16], [2.07, 6.22, 17.28], [0.01, 4.07, 19.76], [2.08, 6.2, 19.9], [8.27, 4.14, 21.81], [2.06, 4.12, 21.88], [-0.0, 6.21, 21.74], [2.07, 6.18, 23.78], [4.07, 0.13, 23.9], [4.14, 0.0, 6.54], [6.22, 2.07, 6.63], [4.14, 0.0, 8.58], [6.21, 0.0, 8.58], [4.14, 2.07, 8.58], [6.21, 2.07, 10.52], [4.14, 0.0, 10.64], [6.22, 2.07, 13.14], [4.14, 0.0, 13.27], [6.22, 2.07, 15.21], [4.14, 2.07, 15.21], [6.22, 0.0, 15.21], [8.29, 4.14, 17.16], [6.22, 2.07, 17.28], [4.15, 8.23, 19.78], [6.22, 2.05, 19.9], [4.13, -0.0, 21.84], [6.2, 8.27, 21.89], [4.14, 2.06, 21.78], [6.19, 2.03, 23.78], [8.22, 4.32, 23.85], [4.14, 4.15, 6.54], [6.22, 6.22, 6.63], [4.14, 4.14, 8.58], [6.21, 4.14, 8.58], [4.14, 6.22, 8.58], [6.21, 6.22, 10.52], [4.14, 4.15, 10.64], [6.22, 6.22, 13.14], [4.14, 4.14, 13.27], [6.22, 6.22, 15.21], [4.14, 6.22, 15.21], [6.22, 4.14, 15.21], [8.29, 8.29, 17.16], [6.22, 6.22, 17.28], [4.12, 4.19, 19.79], [6.19, 6.21, 19.91], [4.15, 4.13, 21.86], [6.21, 4.13, 21.81], [4.15, 6.21, 21.94], [6.22, 6.22, 23.85], [0.02, 8.14, 23.94], [5.81, 4.43, 39.58], [6.64, 6.91, 39.72], [7.47, 5.26, 37.85], [4.98, 6.09, 37.85], [5.81, 4.43, 35.99], [6.64, 6.92, 35.98], [7.46, 5.26, 34.12], [4.98, 6.09, 34.12], [5.81, 4.43, 32.25], [6.64, 6.92, 32.25], [7.45, 5.26, 30.37], [5.03, 6.09, 30.34], [5.77, 4.42, 28.28], [6.76, 6.83, 28.4], [8.17, 4.1, 25.71], [4.9, 6.25, 26.72], [7.47, 1.11, 39.58], [8.3, 3.6, 39.72], [0.84, 1.94, 37.85], [6.64, 2.77, 37.85], [7.47, 1.12, 35.99], [8.29, 3.6, 35.98], [0.83, 1.94, 34.12], [6.64, 2.77, 34.12], [7.46, 1.12, 32.25], [8.29, 3.6, 32.25], [0.8, 1.94, 30.33], [6.6, 2.79, 30.28], [7.47, 1.12, 28.54], [8.25, 3.75, 28.41], [0.74, 2.05, 26.73], [6.59, 2.67, 26.73], [2.5, 2.77, 39.58], [3.32, 5.26, 39.72], [4.16, 3.6, 37.85], [1.67, 4.43, 37.85], [2.49, 2.77, 35.99], [3.32, 5.26, 35.98], [4.15, 3.6, 34.12], [1.66, 4.43, 34.12], [2.49, 2.77, 32.25], [3.32, 5.26, 32.25], [4.16, 3.55, 30.36], [1.64, 4.44, 30.38], [2.41, 2.76, 28.57], [3.38, 5.2, 28.55], [4.41, 3.95, 26.04], [1.98, 4.28, 26.72], [4.15, 7.74, 39.58], [4.98, 1.94, 39.72], [5.81, 0.29, 37.85], [3.32, 1.11, 37.85], [4.15, 7.75, 35.99], [4.98, 1.94, 35.98], [5.81, 0.29, 34.12], [3.32, 1.12, 34.12], [4.15, 7.75, 32.25], [4.98, 1.94, 32.25], [5.79, 0.3, 30.29], [3.3, 1.1, 30.32], [4.15, 7.78, 28.42], [4.8, 1.96, 28.28], [6.11, 0.26, 26.71], [3.94, 0.04, 25.84], [0.84, 6.09, 39.58], [1.66, 0.28, 39.72], [2.5, 6.92, 37.85], [8.3, 7.74, 37.85], [0.84, 6.09, 35.99], [1.66, 0.29, 35.98], [2.49, 6.92, 34.12], [8.29, 7.75, 34.12], [0.83, 6.09, 32.25], [1.66, 0.29, 32.25], [2.53, 6.96, 30.33], [0.02, 7.75, 30.34], [0.9, 6.1, 28.54], [1.65, 0.29, 28.3], [2.4, 6.74, 26.74], [0.22, 8.1, 26.0]], "largest_force_eV_per_A": 0.062}, "notes_on_the_results": {"warnings": ["The joined cell has rearranged, moving an atom of Cu in Cu₃Au by 1.6 Å, and another search could end elsewhere.", "The crystals have begun to react or mix, and the values include that. These atoms have lost at least half of their shortest bonds to their own crystal, and are bonded to the other: 1 Cu of Cu₃Au (from Cu to O)."]}, "run_times": ["structure search with the learned potential PET-MAD and D3 (164 atoms): 304 s on 16 vCPUs (AMD EPYC).", "r²SCAN+rVV10 potentials and edges of a bulk crystal in our DFT code (7 atoms): 5 s on 16 vCPUs (AMD EPYC).", "HSE06 band edges of a bulk crystal in our DFT code (7 atoms): 8 s on 16 vCPUs (Intel Xeon).", "r²SCAN+rVV10 relaxation of a slab in our DFT code, 5 runs (80 to 164 atoms): 43 to 1,349 s each on 16 vCPUs (AMD EPYC, Intel Xeon).", "r²SCAN+rVV10 single point of a slab in our DFT code, 5 runs (80 to 164 atoms): 39 to 1,316 s each on 16 vCPUs (AMD EPYC, Intel Xeon)."]}